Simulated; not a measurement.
{"material": "Fm-3m Rb₂PtCl₆(110) on Pm-3m RbAu(110)", "family": "junctions of semiconductors and insulators", "design": {"substrate": "RbAu", "film": "Rb2PtCl6", "fit": 1}, "method": "One abrupt interface between two stoichiometric slabs in vacuum, at 0 K, with the film strained to the substrate. Indices are on the axes of each space group's standard setting. Each crystal was relaxed beforehand in r²SCAN+rVV10 in VASP. The learned potential PET-MAD ranked its faces and endings, and with D3 chose the arrangement, and but for magnetic metals and some other magnets set the film's thinning and inner displacements and each slab's far face, which DFT holds as they are. r²SCAN+rVV10 in our DFT code (PAW, 480 eV, dipole correction) relaxed up to 6 Å on each side of the interface, and the same atoms of each slab alone, for up to three pairs of endings. The values are those of the pair with the highest work of separation less the cost of its two cuts, which is the potential's less what the bare slabs gain in DFT. Band edges are those of the unstrained bulk crystals in HSE06, plus any spin–orbit shift from r²SCAN in VASP, lined up by the atoms' potentials in each slab's middle, and followed to the interface along any field there.", "check_against_measurements": {"summary": "The valence offsets were compared with published measurements on 103 pairs, whatever face was measured, and the conduction offsets on 40, many of them derived from measured gaps. They were 0.91 and 0.93 eV off (root mean square). Half of the valence offsets were within 0.38 eV, but 19 missed by over 1 eV, and the worst by 3.9 eV. Sorted afterwards, those with a face that is said to be made neutral by a partly filled plane, or with a warning of a field, did no better than predicting no change, and those with a gap of over 6 eV were about 1.2 eV off. The work and the dipole are unchecked. About a fifth of the library was added after this comparison: most of its magnets, ordered alloys and semimetals, every crystal of over 24 atoms, and those with Pr, Nd or a noble gas.", "properties": {"valence offset": {"bar": "missed, with a mean error in a change of 0.92 eV, against a bar of 0.35 and 1.76 for predicting no change", "least_change_taken_as_resolved": "0.95 eV"}, "conduction offset": {"bar": "missed, with a mean error in a change of 0.70 eV, against a bar of 0.35 and 1.42 for predicting no change", "least_change_taken_as_resolved": "0.95 eV"}}}, "known_limit": "Our DFT code often warns that a k-mesh, which is shifted off Γ, lacks the crystal's symmetry. For 107 bulk crystals with that warning, the HSE06 gaps were within 0.1 eV of VASP's. Its effect on the slabs is untested.", "warnings": ["Nothing tests how far the two crystals would react in time, or whether this interface could be grown. Other faces, endings or oxygen contents can give very different values."], "caution": "Some of these results are doubtful; see the notes after them.", "substrate": {"formula": "RbAu", "space_group": "Pm-3m", "lattice_lengths_A": [4.047, 4.047, 4.047], "face": "(110)", "cells_in_the_ending": 1, "outer_planes_before_relaxing": "RbAu, RbAu at 2.9 Å", "on_the_relaxed_bare_face": "each element's outermost atom lies at a depth of 0.0 Å for Rb and 0.2 Å for Au", "hse06_gap_eV": 0.18, "r2scan_rvv10_gap_without_spin_orbit_coupling_eV": 0.38, "spin_orbit_coupling_included": true, "bare_ionisation_energy_eV": 2.87, "bare_electron_affinity_eV": 2.69}, "film": {"formula": "Rb2PtCl6", "space_group": "Fm-3m", "lattice_lengths_A": [9.836, 9.836, 9.836], "face": "(110)", "cells_in_the_ending": 1, "outer_planes_before_relaxing": "Cl₂, Rb₂PtCl₂ at 1.6 Å (the cut goes through a plane of Cl₄, and leaves it partly filled, with Cl₂)", "on_the_relaxed_bare_face": "each element's outermost atom lies at a depth of 0.0 Å for Cl, 1.6 Å for Pt and 1.7 Å for Rb", "note": "The lattice lengths are the unstrained crystal's, and the bare levels the strained film's.", "hse06_gap_eV": 3.02, "r2scan_rvv10_gap_without_spin_orbit_coupling_eV": 2.03, "spin_orbit_coupling_included": true, "bare_ionisation_energy_eV": 7.93, "bare_electron_affinity_eV": 4.91}, "fit": "1 cell of Rb₂PtCl₆(110) on 3 of RbAu(110), with [1-10] along [1-11], in 69.5 Å² and 102 atoms; the film is strained by +0.8% and +0.8% in the plane and −0.3% along its normal", "values": {"valence_offset_eV": -2.26, "conduction_offset_eV": 0.57, "work_of_separation_J_per_m2": 0.86, "shortest_distance_across_A": 2.44, "interface_dipole_eV": 2.8, "alignment": "straddling (type I), with the lower conduction edge in RbAu and the higher valence edge in RbAu"}, "standard_errors": {}, "definitions": {"valence_offset_eV": "The film's valence edge less the substrate's.", "conduction_offset_eV": "The film's conduction edge less the substrate's.", "work_of_separation_J_per_m2": "The energy to part the interface into two relaxed slabs, with the film still strained.", "shortest_distance_across_A": "The shortest distance between an atom of the substrate and one of the film.", "interface_dipole_eV": "How far joining raises the film's levels against the substrate's, from where a common vacuum level puts them."}, "search": ["the learned potential PET-MAD, with D3's dispersion, relaxed 32 placings, and has a work of separation of 0.79 J/m² for this one", "RbAu ends, before relaxing and in one cell of its face, in RbAu, RbAu at 2.9 Å", "Rb₂PtCl₆ ends, before relaxing and in one cell of its face, in Cl₂, Rb₂PtCl₂ at 1.6 Å (the cut goes through a plane of Cl₄, and leaves it partly filled, with Cl₂)"], "other_endings": [], "bonding": "shortest distance across 2.44 Å (Cl–Au, the film's atom first); contacts within 1.17 times their covalent radii and 0.7 Å of both atoms' shortest: Cl–Au 2.9 per nm² at 2.44–2.73 Å, Cl–Rb 10.1 per nm² at 3.05–3.32 Å, Pt–Rb 1.4 per nm² at 3.57 Å", "structure": {"cell_A": [[4.047, 5.723, 0.0], [-8.093, 5.723, 0.0], [0.0, 0.0, 56.0]], "symbols": "Rb Au Rb Au Rb Au Rb Au Rb Au Rb Au Rb Au Rb Au Rb Au Rb Au Rb Au Rb Au Rb Au Rb Au Rb Au Rb Au Rb Au Rb Au Rb Au Rb Au Rb Au Rb Au Rb Au Rb Au Cl Cl Rb Rb Pt Cl Cl Cl Cl Cl Cl Rb Rb Pt Cl Cl Cl Cl Cl Cl Rb Rb Pt Cl Cl Cl Cl Cl Cl Rb Rb Pt Cl Cl Cl Cl Cl Cl Rb Rb Pt Cl Cl Cl Cl Cl Cl Rb Rb Pt Cl Cl Cl Cl", "substrate_atoms": 48, "positions_from_the_learned_potential_A": [[-4.05, 8.59, 6.78], [-2.03, 5.73, 6.96], [-4.05, 5.73, 9.71], [-2.03, 8.59, 9.63], [-4.05, 8.58, 12.52], [-2.02, 5.72, 12.52], [-4.05, 5.72, 15.38], [-2.02, 8.58, 15.38], [-4.05, 8.58, 18.24], [-2.02, 5.72, 18.24], [-4.05, 5.72, 21.1], [-2.02, 8.58, 21.1], [-3.92, 8.67, 24.17], [-1.78, 5.9, 24.04], [-3.98, 5.31, 26.78], [-1.3, 7.45, 26.45], [-0.0, 2.87, 6.78], [-6.08, 5.73, 6.96], [-0.0, 0.0, 9.71], [2.02, 2.87, 9.63], [0.0, 2.86, 12.52], [-6.07, 5.72, 12.52], [0.0, 0.0, 15.38], [2.02, 2.86, 15.38], [0.0, 2.86, 18.24], [-6.07, 5.72, 18.24], [0.0, 0.0, 21.1], [2.02, 2.86, 21.1], [-0.24, 2.83, 24.0], [-6.09, 5.92, 23.89], [0.26, 0.71, 26.93], [2.0, 3.86, 26.51], [-4.05, 2.87, 6.78], [2.02, 5.73, 6.96], [-0.0, 5.73, 9.71], [-2.03, 2.87, 9.63], [0.0, 8.58, 12.52], [2.02, 5.72, 12.52], [0.0, 5.72, 15.38], [-2.02, 2.86, 15.38], [0.0, 8.58, 18.24], [2.02, 5.72, 18.24], [0.0, 5.72, 21.1], [-2.02, 2.86, 21.1], [-4.01, 3.11, 23.75], [0.55, 5.75, 25.53], [-0.57, 4.33, 28.85], [-2.62, 2.34, 26.84], [-0.31, 4.79, 49.22], [-2.43, 1.8, 49.22], [0.52, 1.96, 47.5], [-3.24, 4.62, 47.49], [0.66, 6.15, 47.6], [-1.25, 7.5, 47.6], [2.57, 4.8, 47.6], [-2.44, 1.77, 45.92], [-0.29, 4.81, 45.93], [-6.35, 4.81, 45.84], [-4.47, 7.49, 45.83], [-1.36, 7.58, 44.14], [2.67, 4.72, 44.14], [-5.41, 6.15, 44.16], [0.78, 1.77, 44.15], [-3.5, 4.8, 44.14], [-4.46, 7.5, 42.51], [-6.37, 4.79, 42.51], [-0.29, 4.8, 42.34], [-2.44, 1.78, 42.33], [0.65, 1.86, 40.69], [-3.39, 4.72, 40.69], [0.66, 6.15, 40.69], [-1.25, 7.5, 40.69], [2.56, 4.79, 40.69], [-2.43, 1.78, 39.04], [-0.3, 4.79, 39.05], [-6.36, 4.8, 38.87], [-4.46, 7.5, 38.87], [-1.37, 7.58, 37.22], [2.68, 4.72, 37.22], [-5.41, 6.15, 37.22], [0.78, 1.78, 37.22], [-3.51, 4.79, 37.22], [-4.46, 7.5, 35.57], [-6.37, 4.79, 35.58], [-0.29, 4.8, 35.4], [-2.44, 1.78, 35.4], [0.73, 1.8, 33.83], [-3.42, 4.76, 33.87], [0.66, 6.15, 33.76], [-1.26, 7.48, 33.8], [2.59, 4.82, 33.81], [-2.43, 1.81, 32.09], [-0.28, 4.78, 32.05], [-6.32, 4.71, 32.11], [-4.49, 7.57, 31.67], [-1.4, 7.77, 30.59], [2.95, 4.68, 30.68], [-5.43, 6.13, 30.1], [0.62, 1.62, 30.12], [-3.34, 5.01, 29.99], [-5.01, 8.0, 27.96], [-2.31, 10.18, 28.62]], "relaxed_positions_A": [[-4.05, 8.59, 6.78], [-2.03, 5.73, 6.96], [-4.05, 5.73, 9.71], [-2.03, 8.59, 9.63], [-4.05, 8.58, 12.52], [-2.02, 5.72, 12.52], [-4.05, 5.72, 15.38], [-2.02, 8.58, 15.38], [-4.05, 8.58, 18.24], [-2.02, 5.72, 18.24], [-4.05, 5.72, 21.1], [-2.02, 8.58, 21.1], [-3.93, 8.64, 24.19], [-2.01, 5.88, 23.82], [-3.68, 5.54, 26.96], [-1.37, 8.13, 26.96], [-0.0, 2.87, 6.78], [-6.08, 5.73, 6.96], [-0.0, 0.0, 9.71], [2.02, 2.87, 9.63], [0.0, 2.86, 12.52], [-6.07, 5.72, 12.52], [0.0, 0.0, 15.38], [2.02, 2.86, 15.38], [0.0, 2.86, 18.24], [-6.07, 5.72, 18.24], [0.0, 0.0, 21.1], [2.02, 2.86, 21.1], [-0.26, 2.93, 23.99], [-6.09, 5.91, 23.89], [0.46, 0.76, 26.95], [1.65, 4.37, 26.21], [-4.05, 2.87, 6.78], [2.02, 5.73, 6.96], [-0.0, 5.73, 9.71], [-2.03, 2.87, 9.63], [0.0, 8.58, 12.52], [2.02, 5.72, 12.52], [0.0, 5.72, 15.38], [-2.02, 2.86, 15.38], [0.0, 8.58, 18.24], [2.02, 5.72, 18.24], [0.0, 5.72, 21.1], [-2.02, 2.86, 21.1], [-4.1, 3.08, 23.85], [-0.17, 6.1, 25.89], [-0.46, 4.2, 28.9], [-2.42, 2.4, 26.65], [-0.22, 4.65, 49.32], [-2.34, 1.66, 49.32], [0.6, 1.82, 47.61], [-3.16, 4.48, 47.6], [0.75, 6.01, 47.7], [-1.16, 7.36, 47.7], [2.65, 4.66, 47.71], [-2.35, 1.63, 46.02], [-0.2, 4.67, 46.03], [-6.27, 4.67, 45.94], [-4.38, 7.35, 45.94], [-1.28, 7.44, 44.25], [2.76, 4.58, 44.25], [-5.32, 6.01, 44.27], [0.86, 1.63, 44.25], [-3.42, 4.66, 44.25], [-4.37, 7.36, 42.61], [-6.28, 4.66, 42.62], [-0.21, 4.66, 42.44], [-2.35, 1.64, 42.44], [0.74, 1.72, 40.8], [-3.3, 4.58, 40.79], [0.74, 6.01, 40.79], [-1.16, 7.36, 40.79], [2.65, 4.66, 40.79], [-2.35, 1.64, 39.15], [-0.21, 4.66, 39.15], [-6.28, 4.66, 38.97], [-4.37, 7.37, 38.97], [-1.28, 7.44, 37.33], [2.77, 4.58, 37.33], [-5.33, 6.01, 37.32], [0.86, 1.64, 37.33], [-3.42, 4.66, 37.33], [-4.37, 7.36, 35.68], [-6.28, 4.66, 35.68], [-0.21, 4.66, 35.5], [-2.35, 1.64, 35.5], [0.83, 1.61, 33.82], [-3.44, 4.65, 33.82], [0.75, 6.01, 33.87], [-1.16, 7.35, 33.91], [2.65, 4.66, 33.89], [-2.34, 1.64, 32.19], [-0.2, 4.66, 32.18], [-6.45, 4.42, 32.45], [-4.39, 7.34, 31.71], [-1.32, 7.76, 30.76], [3.12, 4.54, 30.71], [-5.28, 5.94, 30.12], [0.87, 1.53, 30.08], [-3.31, 4.74, 30.13], [-4.93, 8.48, 27.23], [-2.2, 10.1, 28.67]], "largest_force_eV_per_A": 0.032}, "notes_on_the_results": {"warnings": ["Rb₂PtCl₆'s bare levels, and so the dipole, are those of its partly filled plane, and may be far from a real surface's. So may the line-up, where the crystals hardly bond.", "The joined cell has rearranged, moving an atom of Au in RbAu by 2.9 Å and an atom of Cl in Rb₂PtCl₆ by 2.0 Å, and another search could end elsewhere.", "The crystals have begun to react or mix, and the values include that. These atoms have lost at least half of their shortest bonds to their own crystal, and are bonded to the other: 1 Cl of Rb₂PtCl₆ (from Pt to Au)."]}, "run_times": ["structure search with the learned potential PET-MAD and D3 (102 atoms): 304 s on 16 vCPUs (AMD EPYC).", "r²SCAN+rVV10 potentials and edges of a bulk crystal in our DFT code, 2 runs (2 to 9 atoms): 3 to 17 s each on 16 vCPUs (AMD EPYC, Intel Xeon).", "HSE06 band edges of a bulk crystal in our DFT code, 2 runs (2 to 9 atoms): 4 to 9 s each on 16 vCPUs (AMD EPYC).", "r²SCAN+rVV10 relaxation of a slab in our DFT code, 3 runs (48 to 102 atoms): 55 to 410 s each on 16 vCPUs (Intel Xeon).", "r²SCAN+rVV10 single point of a slab in our DFT code, 3 runs (48 to 102 atoms): 19 to 234 s each on 16 vCPUs (AMD EPYC, Intel Xeon)."]}